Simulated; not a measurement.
{"material": "Fm-3m ScSb(100) on C2/c Y₂GeO₅(10-1)", "family": "metals on semiconductors and insulators", "design": {"substrate": "Y2GeO5", "film": "ScSb", "fit": 1}, "method": "One abrupt interface between two stoichiometric slabs in vacuum, at 0 K, with the film strained to the substrate. Indices are on the axes of each space group's standard setting. Each crystal was relaxed beforehand in r²SCAN+rVV10 in VASP. The learned potential PET-MAD ranked its faces and endings, and with D3 chose the arrangement, and but for magnetic metals and some other magnets set the film's thinning and inner displacements and each slab's far face, which DFT holds as they are. r²SCAN+rVV10 in our DFT code (PAW, 480 eV, dipole correction) relaxed up to 6 Å on each side of the interface, and the same atoms of each slab alone, for up to three pairs of endings. The values are those of the pair with the highest work of separation less the cost of its two cuts, which is the potential's less what the bare slabs gain in DFT. Band edges are those of the unstrained bulk crystals in HSE06, plus any spin–orbit shift from r²SCAN in VASP, lined up by the atoms' potentials in each slab's middle, and followed to the interface along any field there.", "check_against_measurements": {"summary": "The barriers were compared with published measurements on 249 pairs, whatever face was measured and with a pair's two barriers related by its measured gap, and were 0.45 eV off for electrons and 0.53 for holes (root mean square), with the largest misses on wide gaps. Their differences between two substrates under one metal beat predicting none, though for electrons only narrowly without the gaps of over 5 eV, but those between two metals on one substrate didn't: they were 0.44 eV off against 0.38, though 70% of those measured at 0.2 eV or more had the right sign. The works were compared with those of 62 pairs, mostly from liquid drops on ceramics or glass and then raised by 28% (the median by which the solid metals' calculated surface energies exceed their liquids' measured surface tensions), and were 0.76 J/m² too high on average, most of all on nitrides, SiC and diamond, and their differences were worse than predicting none (1.04 against 0.54 J/m²). The dipole is unchecked. Where two metals' barriers were calculated to differ by 0.65 eV or more, the measured difference was typically a third of that, so a ranking of metals is the calculation's, and may not hold in real contacts. The 25 electron barriers that were calculated at 0.6 eV or less, with 1.5 eV or more for holes, were 0.5 eV too low on average. About a fifth of the library was added after this comparison: most of its magnets, ordered alloys and semimetals, every crystal of over 24 atoms, and those with Pr, Nd or a noble gas. Eleven electron barriers with those metals, seven of them Cr's, were then 0.77 eV off, or 0.43 without Cr on BN, which was 2.2 eV too low. Three more were stopped unfinished.", "properties": {"electron barrier": {"bar": "missed, with an error in a change of substrate of 0.63 eV, against a bar of 0.40 and 1.31 for predicting no change", "least_change_taken_as_resolved": "0.65 eV"}, "hole barrier": {"bar": "missed, with an error in a change of substrate of 0.80 eV, against a bar of 0.40 and 1.71 for predicting no change", "least_change_taken_as_resolved": "0.8 eV"}}, "failed": {"a barrier's change between two metals on one substrate": "an error of 0.44 eV, against a bar of 0.40 and 0.38 for predicting no change", "work of separation": "an error in a change of 1.04 J/m², against a bar of 0.45 and 0.54 for predicting no change"}}, "known_limit": "Against measurements of liquid metals on crystals with a gap, this method's works of separation did worse than predicting no change. They are those of ideal, clean faces, and can be many times the measured ones, above all on diamond, SiC and nitrides. Our DFT code often warns that a k-mesh, which is shifted off Γ, lacks the crystal's symmetry. For 107 bulk crystals with that warning, the HSE06 gaps were within 0.1 eV of VASP's. Its effect on the slabs is untested.", "warnings": ["Only those faces of Y₂GeO₅ that have small cells were tried, so it may have one of lower energy.", "Nothing tests how far the two crystals would react in time, or whether this interface could be grown. Other faces, endings or oxygen contents can give very different values."], "caution": "Some of these results are doubtful; see the notes after them.", "substrate": {"formula": "Y2GeO5", "space_group": "C2/c", "lattice_lengths_A": [14.874, 6.804, 10.409], "face": "(10-1)", "cells_in_the_ending": 1, "outer_planes_before_relaxing": "O₂, Y₂O₂ at 0.4 Å, Ge₂O₂ at 1.0 Å, Y₂O₂ at 1.9 Å", "on_the_relaxed_bare_face": "each element's outermost atom lies at a depth of 0.0 Å for O, 0.7 Å for Y and 0.9 Å for Ge", "hse06_gap_eV": 5.86, "r2scan_rvv10_gap_without_spin_orbit_coupling_eV": 4.73, "spin_orbit_coupling_included": true, "bare_ionisation_energy_eV": 8.14, "bare_electron_affinity_eV": 2.28}, "film": {"formula": "ScSb", "space_group": "Fm-3m", "lattice_lengths_A": [5.872, 5.872, 5.872], "face": "(100)", "cells_in_the_ending": 1, "outer_planes_before_relaxing": "ScSb, ScSb at 2.9 Å", "on_the_relaxed_bare_face": "each element's outermost atom lies at a depth of 0.0 Å for Sb and 0.3 Å for Sc", "note": "The lattice lengths are the unstrained crystal's, and the bare levels the strained film's.", "bare_work_function_eV": 4.28}, "fit": "10 cells of ScSb(100) on 2 of Y₂GeO₅(10-1), with [021] along [101], in 175.3 Å² and 336 atoms; the film is strained by +3.6% and −1.9% in the plane and −0.1% along its normal", "values": {"electron_barrier_eV": 1.43, "hole_barrier_eV": 4.43, "work_of_separation_J_per_m2": 0.9, "shortest_distance_across_A": 2.0, "interface_dipole_eV": 0.57}, "standard_errors": {}, "definitions": {"electron_barrier_eV": "The substrate's conduction edge less the Fermi level.", "hole_barrier_eV": "The Fermi level less the substrate's valence edge.", "work_of_separation_J_per_m2": "The energy to part the interface into two relaxed slabs, with the film still strained.", "shortest_distance_across_A": "The shortest distance between an atom of the substrate and one of the film.", "interface_dipole_eV": "How far joining raises the film's levels against the substrate's, from where a common vacuum level puts them."}, "search": ["the learned potential PET-MAD, with D3's dispersion, relaxed 32 placings, and has a work of separation of 0.94 J/m² for this one", "Y₂GeO₅ ends, before relaxing and in one cell of its face, in O₂, Y₂O₂ at 0.4 Å, Ge₂O₂ at 1.0 Å, Y₂O₂ at 1.9 Å", "ScSb ends, before relaxing and in one cell of its face, in ScSb, ScSb at 2.9 Å"], "other_endings": [], "bonding": "shortest distance across 2.00 Å (Sc–O, the film's atom first); contacts within 1.17 times their covalent radii and 0.7 Å of both atoms' shortest: Sc–O 4.6 per nm² at 2.00–2.21 Å, Sb–Y 5.7 per nm² at 3.19–3.62 Å, Sc–Y 1.1 per nm² at 3.70–3.77 Å", "structure": {"cell_A": [[0.0, 12.879, 0.0], [-13.607, 0.0, 0.0], [0.0, 0.0, 44.8]], "symbols": "O O O O Y Y O O Ge Ge Y Y O O O O O O O O Y Y Ge Ge O O Y Y O O O O O O O O Y Y O O Ge Ge Y Y O O O O O O O O Y Y Ge Ge O O Y Y O O O O O O O O Y Y O O Ge Ge Y Y O O O O O O O O Y Y Ge Ge O O Y Y O O O O O O O O Y Y O O Ge Ge Y Y O O O O O O O O Y Y Ge Ge O O Y Y O O O O O O O O Y Y O O Ge Ge Y Y O O O O O O O O Y Y Ge Ge O O Y Y O O O O O O O O Y Y O O Ge Ge Y Y O O O O O O O O Y Y Ge Ge O O Y Y O O O O O O O O Y Y O O Ge Ge Y Y O O O O O O O O Y Y Ge Ge O O Y Y O O O O O O O O Y Y O O Ge Ge Y Y O O O O O O O O Y Y Ge Ge O O Y Y O O O O Sc Sb Sc Sb Sc Sb Sc Sb Sc Sb Sc Sb Sc Sb Sc Sb Sc Sb Sc Sb Sc Sb Sc Sb Sc Sb Sc Sb Sc Sb Sc Sb Sc Sb Sc Sb Sc Sb Sc Sb Sc Sb Sc Sb Sc Sb Sc Sb Sc Sb Sc Sb Sc Sb Sc Sb Sc Sb Sc Sb Sc Sb Sc Sb Sc Sb Sc Sb Sc Sb Sc Sb Sc Sb Sc Sb Sc Sb Sc Sb", "substrate_atoms": 256, "positions_from_the_learned_potential_A": [[-5.18, 6.47, 7.16], [-5.01, 0.03, 7.15], [-6.31, 9.28, 6.98], [-3.87, 2.85, 7.01], [-5.21, 4.4, 7.75], [-4.99, 10.84, 7.74], [-2.9, 10.44, 8.04], [-0.49, 4.01, 8.04], [-5.96, 7.83, 7.88], [-4.24, 1.39, 7.89], [-0.85, 1.99, 8.85], [-2.56, 8.42, 8.85], [-4.81, 8.57, 9.06], [-5.4, 2.13, 9.06], [-2.85, 0.9, 8.87], [-0.56, 7.34, 8.84], [-0.48, 12.65, 9.45], [-2.92, 6.21, 9.45], [-5.44, 4.98, 9.94], [-4.76, 11.42, 9.94], [-2.5, 11.71, 9.82], [-0.9, 5.28, 9.81], [-4.03, 5.74, 10.71], [-6.17, 12.18, 10.71], [-0.74, 3.07, 10.68], [-2.66, 9.51, 10.68], [-5.06, 9.24, 11.22], [-5.15, 2.79, 11.22], [-3.4, 4.28, 11.44], [-6.81, 10.72, 11.43], [-4.44, 7.05, 11.75], [-5.76, 0.61, 11.75], [-2.37, 12.03, 12.11], [-1.03, 5.59, 12.11], [-3.39, 1.9, 12.45], [-0.01, 8.34, 12.45], [-1.75, 9.83, 12.66], [-1.65, 3.39, 12.66], [-6.13, 3.07, 13.15], [-4.07, 9.5, 13.15], [-2.75, 0.45, 13.19], [-0.65, 6.89, 13.19], [-4.29, 7.35, 13.96], [-5.91, 0.91, 13.96], [-1.37, 1.17, 14.03], [-2.03, 7.61, 14.03], [-6.31, 6.39, 14.43], [-3.89, 12.83, 14.43], [-3.89, 5.19, 14.53], [-6.31, 11.63, 14.53], [-2.03, 10.41, 14.94], [-1.37, 3.97, 14.94], [-5.91, 4.23, 15.0], [-4.29, 10.67, 15.0], [-0.65, 11.14, 15.77], [-2.75, 4.7, 15.77], [-4.07, 8.52, 15.82], [-6.13, 2.08, 15.82], [-1.65, 1.76, 16.3], [-1.75, 8.2, 16.3], [-0.01, 9.68, 16.51], [-3.39, 3.24, 16.51], [-1.05, 12.45, 16.82], [-2.35, 6.01, 16.82], [-5.75, 4.54, 17.25], [-4.46, 10.98, 17.25], [-6.79, 7.31, 17.55], [-3.41, 0.87, 17.55], [-5.15, 2.36, 17.76], [-5.05, 8.8, 17.76], [-2.73, 8.48, 18.25], [-0.67, 2.04, 18.25], [-6.16, 5.86, 18.3], [-4.05, 12.3, 18.3], [-0.89, 12.76, 19.07], [-2.51, 6.32, 19.07], [-4.77, 6.58, 19.13], [-5.44, 0.14, 19.13], [-2.91, 11.8, 19.53], [-0.49, 5.36, 19.53], [-0.49, 10.6, 19.64], [-2.91, 4.16, 19.64], [-5.44, 2.94, 20.04], [-4.77, 9.38, 20.04], [-2.51, 9.64, 20.1], [-0.89, 3.2, 20.1], [-4.05, 3.67, 20.87], [-6.16, 10.11, 20.87], [-0.67, 1.05, 20.92], [-2.73, 7.49, 20.92], [-5.05, 7.17, 21.4], [-5.15, 0.73, 21.4], [-3.4, 2.2, 21.6], [-6.81, 8.65, 21.58], [-4.43, 4.94, 21.97], [-5.74, 11.44, 21.93], [-2.52, 9.89, 22.39], [-0.88, 3.47, 22.31], [-3.59, 12.72, 22.86], [-13.52, 6.27, 22.79], [-1.76, 7.68, 22.8], [-1.64, 1.32, 22.83], [-6.26, 1.09, 23.58], [-4.1, 7.44, 23.38], [-2.78, 11.26, 23.4], [-0.63, 4.78, 23.39], [-4.44, 5.26, 24.24], [-5.74, 11.86, 24.19], [-1.3, 12.01, 23.97], [-2.16, 5.44, 23.99], [-6.59, 4.42, 24.76], [-3.58, 10.94, 24.95], [-4.36, 2.8, 24.97], [-6.04, 9.7, 24.45], [-1.77, 8.2, 25.05], [-1.55, 2.35, 24.86], [-6.42, 2.18, 25.51], [-4.08, 8.59, 25.25], [-0.4, 8.78, 26.04], [-2.92, 2.62, 25.94], [-3.91, 6.53, 25.9], [-6.55, 12.7, 26.33], [-1.69, 12.18, 26.29], [-1.81, 6.0, 26.16], [-13.55, 7.19, 26.72], [-2.77, 1.17, 26.93], [-1.09, 10.11, 26.95], [-3.0, 4.19, 26.75], [-11.98, 6.47, 7.16], [-11.82, 0.03, 7.15], [-13.11, 9.28, 6.98], [-10.68, 2.85, 7.01], [-12.01, 4.4, 7.75], [-11.79, 10.84, 7.74], [-9.7, 10.44, 8.04], [-7.3, 4.01, 8.04], [-12.76, 7.83, 7.88], [-11.05, 1.39, 7.89], [-7.65, 1.99, 8.85], [-9.36, 8.42, 8.85], [-11.61, 8.57, 9.06], [-12.21, 2.13, 9.06], [-9.65, 0.9, 8.87], [-7.36, 7.34, 8.84], [-7.28, 12.65, 9.45], [-9.73, 6.21, 9.45], [-12.24, 4.98, 9.94], [-11.57, 11.42, 9.94], [-9.3, 11.71, 9.82], [-7.7, 5.28, 9.81], [-10.83, 5.74, 10.71], [-12.98, 12.18, 10.71], [-7.55, 3.07, 10.68], [-9.46, 9.51, 10.68], [-11.86, 9.24, 11.22], [-11.95, 2.79, 11.22], [-10.2, 4.28, 11.44], [-0.01, 10.72, 11.43], [-11.24, 7.05, 11.75], [-12.57, 0.61, 11.75], [-9.17, 12.03, 12.11], [-7.83, 5.59, 12.11], [-10.19, 1.9, 12.45], [-6.82, 8.34, 12.45], [-8.56, 9.83, 12.66], [-8.45, 3.39, 12.66], [-12.94, 3.07, 13.15], [-10.88, 9.5, 13.15], [-9.56, 0.45, 13.19], [-7.45, 6.89, 13.19], [-11.1, 7.35, 13.96], [-12.72, 0.91, 13.96], [-8.17, 1.17, 14.03], [-8.84, 7.61, 14.03], [-13.12, 6.39, 14.43], [-10.7, 12.83, 14.43], [-10.7, 5.19, 14.53], [-13.12, 11.63, 14.53], [-8.84, 10.41, 14.94], [-8.17, 3.97, 14.94], [-12.72, 4.23, 15.0], [-11.1, 10.67, 15.0], [-7.45, 11.14, 15.77], [-9.56, 4.7, 15.77], [-10.88, 8.52, 15.82], [-12.94, 2.08, 15.82], [-8.45, 1.76, 16.3], [-8.56, 8.2, 16.3], [-6.82, 9.68, 16.51], [-10.19, 3.24, 16.51], [-7.86, 12.45, 16.82], [-9.15, 6.01, 16.82], [-12.55, 4.54, 17.25], [-11.26, 10.98, 17.25], [-13.6, 7.31, 17.55], [-10.22, 0.87, 17.55], [-11.96, 2.36, 17.76], [-11.86, 8.8, 17.76], [-9.54, 8.48, 18.25], [-7.47, 2.04, 18.25], [-12.96, 5.86, 18.3], [-10.85, 12.3, 18.3], [-7.69, 12.76, 19.07], [-9.31, 6.32, 19.07], [-11.57, 6.58, 19.13], [-12.24, 0.14, 19.13], [-9.72, 11.8, 19.53], [-7.29, 5.36, 19.53], [-7.29, 10.6, 19.64], [-9.72, 4.16, 19.64], [-12.24, 2.94, 20.04], [-11.57, 9.38, 20.04], [-9.31, 9.64, 20.1], [-7.69, 3.2, 20.1], [-10.85, 3.67, 20.87], [-12.96, 10.11, 20.87], [-7.47, 1.05, 20.92], [-9.54, 7.49, 20.92], [-11.86, 7.17, 21.4], [-11.96, 0.73, 21.4], [-10.22, 2.22, 21.62], [-0.02, 8.66, 21.61], [-11.28, 4.99, 21.94], [-12.56, 11.4, 21.96], [-9.25, 9.83, 22.4], [-7.75, 3.36, 22.34], [-10.18, 12.65, 22.49], [-6.78, 6.15, 22.49], [-8.49, 7.66, 22.8], [-8.49, 1.25, 22.82], [-12.85, 1.07, 23.4], [-10.82, 7.62, 23.44], [-9.52, 11.26, 23.29], [-7.49, 4.77, 23.26], [-11.22, 5.47, 24.22], [-12.67, 11.79, 24.2], [-8.03, 11.94, 23.95], [-8.97, 5.47, 23.87], [-13.27, 4.48, 24.83], [-10.54, 11.12, 24.76], [-10.73, 3.37, 24.8], [-12.77, 9.51, 25.06], [-7.54, 7.44, 25.02], [-8.83, 1.34, 25.23], [-12.9, 2.2, 25.3], [-10.7, 8.71, 25.37], [-7.06, 8.98, 25.68], [-9.81, 2.58, 26.06], [-10.31, 6.66, 25.95], [-13.36, 0.07, 25.87], [-8.69, 12.06, 26.13], [-8.38, 5.74, 26.1], [-5.74, 8.82, 26.85], [-11.27, 2.03, 26.92], [-8.61, 9.77, 25.81], [-8.42, 3.5, 26.71], [-1.11, 3.69, 37.53], [-3.83, 4.98, 37.82], [-3.83, 4.97, 34.8], [-1.11, 3.69, 34.71], [-1.05, 3.73, 31.68], [-3.82, 4.94, 31.72], [-3.78, 4.86, 28.63], [-0.78, 3.72, 28.73], [-10.63, 4.98, 37.53], [-13.35, 6.26, 37.82], [-13.35, 6.26, 34.8], [-10.63, 4.97, 34.71], [-10.64, 4.96, 31.77], [-13.34, 6.3, 31.8], [-13.26, 6.48, 28.78], [-10.66, 5.05, 28.84], [-6.55, 6.27, 37.53], [-9.27, 7.55, 37.82], [-9.27, 7.55, 34.8], [-6.55, 6.26, 34.71], [-6.51, 6.22, 31.74], [-9.25, 7.56, 31.95], [-9.27, 7.57, 29.19], [-6.64, 6.17, 28.75], [-13.35, 12.71, 37.53], [-2.47, 1.11, 37.82], [-2.47, 1.11, 34.8], [-13.36, 12.7, 34.71], [-13.42, 12.73, 31.85], [-2.5, 1.17, 31.88], [-2.53, 1.21, 28.99], [-13.42, 12.75, 28.99], [-9.27, 1.12, 37.53], [-11.99, 2.4, 37.82], [-11.99, 2.4, 34.8], [-9.27, 1.11, 34.71], [-9.22, 1.1, 31.8], [-11.96, 2.38, 31.87], [-11.78, 2.33, 28.9], [-9.09, 0.89, 28.89], [-5.19, 2.4, 37.53], [-7.91, 3.69, 37.82], [-7.91, 3.69, 34.8], [-5.19, 2.4, 34.71], [-5.24, 2.4, 31.72], [-7.93, 3.68, 31.85], [-8.08, 3.62, 28.9], [-5.34, 2.44, 28.72], [-11.99, 8.84, 37.53], [-1.11, 10.13, 37.82], [-1.11, 10.13, 34.8], [-11.99, 8.84, 34.71], [-12.01, 8.84, 31.76], [-1.12, 10.11, 31.91], [-1.06, 10.1, 29.02], [-11.83, 8.96, 28.76], [-7.91, 10.13, 37.53], [-10.63, 11.42, 37.82], [-10.63, 11.41, 34.8], [-7.91, 10.13, 34.71], [-7.85, 10.16, 31.82], [-10.65, 11.42, 32.0], [-10.76, 11.49, 29.27], [-8.05, 10.26, 28.91], [-3.83, 11.42, 37.53], [-6.55, 12.7, 37.82], [-6.55, 12.7, 34.8], [-3.83, 11.41, 34.71], [-3.86, 11.43, 31.77], [-6.53, 12.7, 31.76], [-6.28, 12.63, 28.41], [-3.75, 11.34, 28.83], [-2.47, 7.56, 37.53], [-5.19, 8.84, 37.82], [-5.19, 8.84, 34.8], [-2.47, 7.55, 34.71], [-2.48, 7.52, 31.76], [-5.2, 8.82, 31.83], [-5.39, 8.83, 28.82], [-2.59, 7.54, 28.86]], "relaxed_positions_A": [[-5.18, 6.47, 7.16], [-5.01, 0.03, 7.15], [-6.31, 9.28, 6.98], [-3.87, 2.85, 7.01], [-5.21, 4.4, 7.75], [-4.99, 10.84, 7.74], [-2.9, 10.44, 8.04], [-0.49, 4.01, 8.04], [-5.96, 7.83, 7.88], [-4.24, 1.39, 7.89], [-0.85, 1.99, 8.85], [-2.56, 8.42, 8.85], [-4.81, 8.57, 9.06], [-5.4, 2.13, 9.06], [-2.85, 0.9, 8.87], [-0.56, 7.34, 8.84], [-0.48, 12.65, 9.45], [-2.92, 6.21, 9.45], [-5.44, 4.98, 9.94], [-4.76, 11.42, 9.94], [-2.5, 11.71, 9.82], [-0.9, 5.28, 9.81], [-4.03, 5.74, 10.71], [-6.17, 12.18, 10.71], [-0.74, 3.07, 10.68], [-2.66, 9.51, 10.68], [-5.06, 9.24, 11.22], [-5.15, 2.79, 11.22], [-3.4, 4.28, 11.44], [-6.81, 10.72, 11.43], [-4.44, 7.05, 11.75], [-5.76, 0.61, 11.75], [-2.37, 12.03, 12.11], [-1.03, 5.59, 12.11], [-3.39, 1.9, 12.45], [-0.01, 8.34, 12.45], [-1.75, 9.83, 12.66], [-1.65, 3.39, 12.66], [-6.13, 3.07, 13.15], [-4.07, 9.5, 13.15], [-2.75, 0.45, 13.19], [-0.65, 6.89, 13.19], [-4.29, 7.35, 13.96], [-5.91, 0.91, 13.96], [-1.37, 1.17, 14.03], [-2.03, 7.61, 14.03], [-6.31, 6.39, 14.43], [-3.89, 12.83, 14.43], [-3.89, 5.19, 14.53], [-6.31, 11.63, 14.53], [-2.03, 10.41, 14.94], [-1.37, 3.97, 14.94], [-5.91, 4.23, 15.0], [-4.29, 10.67, 15.0], [-0.65, 11.14, 15.77], [-2.75, 4.7, 15.77], [-4.07, 8.52, 15.82], [-6.13, 2.08, 15.82], [-1.65, 1.76, 16.3], [-1.75, 8.2, 16.3], [-0.01, 9.68, 16.51], [-3.39, 3.24, 16.51], [-1.05, 12.45, 16.82], [-2.35, 6.01, 16.82], [-5.75, 4.54, 17.25], [-4.46, 10.98, 17.25], [-6.79, 7.31, 17.55], [-3.41, 0.87, 17.55], [-5.15, 2.36, 17.76], [-5.05, 8.8, 17.76], [-2.73, 8.48, 18.25], [-0.67, 2.04, 18.25], [-6.16, 5.86, 18.3], [-4.05, 12.3, 18.3], [-0.89, 12.76, 19.07], [-2.51, 6.32, 19.07], [-4.77, 6.58, 19.13], [-5.44, 0.14, 19.13], [-2.91, 11.8, 19.53], [-0.49, 5.36, 19.53], [-0.49, 10.6, 19.64], [-2.91, 4.16, 19.64], [-5.44, 2.94, 20.04], [-4.77, 9.38, 20.04], [-2.51, 9.64, 20.1], [-0.89, 3.2, 20.1], [-4.05, 3.67, 20.87], [-6.16, 10.11, 20.87], [-0.67, 1.05, 20.92], [-2.73, 7.49, 20.92], [-5.05, 7.17, 21.4], [-5.15, 0.73, 21.4], [-3.39, 2.19, 21.58], [-6.82, 8.64, 21.56], [-4.43, 4.94, 21.97], [-5.73, 11.44, 21.91], [-2.53, 9.89, 22.38], [-0.87, 3.47, 22.29], [-3.56, 12.73, 22.81], [-13.53, 6.27, 22.74], [-1.76, 7.67, 22.81], [-1.65, 1.33, 22.84], [-6.25, 1.08, 23.55], [-4.1, 7.43, 23.36], [-2.77, 11.27, 23.38], [-0.62, 4.78, 23.37], [-4.4, 5.24, 24.28], [-5.75, 11.87, 24.2], [-1.29, 12.02, 23.95], [-2.14, 5.46, 23.97], [-6.57, 4.41, 24.71], [-3.58, 10.95, 24.92], [-4.35, 2.74, 24.92], [-6.04, 9.71, 24.42], [-1.77, 8.22, 25.03], [-1.54, 2.37, 24.84], [-6.41, 2.16, 25.51], [-4.08, 8.61, 25.21], [-0.4, 8.8, 26.01], [-2.91, 2.63, 25.91], [-3.9, 6.55, 25.89], [-6.55, 12.72, 26.31], [-1.68, 12.2, 26.27], [-1.79, 6.02, 26.14], [-13.52, 7.21, 26.66], [-2.73, 1.19, 26.91], [-1.07, 10.14, 26.92], [-3.06, 4.23, 26.64], [-11.98, 6.47, 7.16], [-11.82, 0.03, 7.15], [-13.11, 9.28, 6.98], [-10.68, 2.85, 7.01], [-12.01, 4.4, 7.75], [-11.79, 10.84, 7.74], [-9.7, 10.44, 8.04], [-7.3, 4.01, 8.04], [-12.76, 7.83, 7.88], [-11.05, 1.39, 7.89], [-7.65, 1.99, 8.85], [-9.36, 8.42, 8.85], [-11.61, 8.57, 9.06], [-12.21, 2.13, 9.06], [-9.65, 0.9, 8.87], [-7.36, 7.34, 8.84], [-7.28, 12.65, 9.45], [-9.73, 6.21, 9.45], [-12.24, 4.98, 9.94], [-11.57, 11.42, 9.94], [-9.3, 11.71, 9.82], [-7.7, 5.28, 9.81], [-10.83, 5.74, 10.71], [-12.98, 12.18, 10.71], [-7.55, 3.07, 10.68], [-9.46, 9.51, 10.68], [-11.86, 9.24, 11.22], [-11.95, 2.79, 11.22], [-10.2, 4.28, 11.44], [-0.01, 10.72, 11.43], [-11.24, 7.05, 11.75], [-12.57, 0.61, 11.75], [-9.17, 12.03, 12.11], [-7.83, 5.59, 12.11], [-10.19, 1.9, 12.45], [-6.82, 8.34, 12.45], [-8.56, 9.83, 12.66], [-8.45, 3.39, 12.66], [-12.94, 3.07, 13.15], [-10.88, 9.5, 13.15], [-9.56, 0.45, 13.19], [-7.45, 6.89, 13.19], [-11.1, 7.35, 13.96], [-12.72, 0.91, 13.96], [-8.17, 1.17, 14.03], [-8.84, 7.61, 14.03], [-13.12, 6.39, 14.43], [-10.7, 12.83, 14.43], [-10.7, 5.19, 14.53], [-13.12, 11.63, 14.53], [-8.84, 10.41, 14.94], [-8.17, 3.97, 14.94], [-12.72, 4.23, 15.0], [-11.1, 10.67, 15.0], [-7.45, 11.14, 15.77], [-9.56, 4.7, 15.77], [-10.88, 8.52, 15.82], [-12.94, 2.08, 15.82], [-8.45, 1.76, 16.3], [-8.56, 8.2, 16.3], [-6.82, 9.68, 16.51], [-10.19, 3.24, 16.51], [-7.86, 12.45, 16.82], [-9.15, 6.01, 16.82], [-12.55, 4.54, 17.25], [-11.26, 10.98, 17.25], [-13.6, 7.31, 17.55], [-10.22, 0.87, 17.55], [-11.96, 2.36, 17.76], [-11.86, 8.8, 17.76], [-9.54, 8.48, 18.25], [-7.47, 2.04, 18.25], [-12.96, 5.86, 18.3], [-10.85, 12.3, 18.3], [-7.69, 12.76, 19.07], [-9.31, 6.32, 19.07], [-11.57, 6.58, 19.13], [-12.24, 0.14, 19.13], [-9.72, 11.8, 19.53], [-7.29, 5.36, 19.53], [-7.29, 10.6, 19.64], [-9.72, 4.16, 19.64], [-12.24, 2.94, 20.04], [-11.57, 9.38, 20.04], [-9.31, 9.64, 20.1], [-7.69, 3.2, 20.1], [-10.85, 3.67, 20.87], [-12.96, 10.11, 20.87], [-7.47, 1.05, 20.92], [-9.54, 7.49, 20.92], [-11.86, 7.17, 21.4], [-11.96, 0.73, 21.4], [-10.21, 2.21, 21.6], [-0.02, 8.66, 21.6], [-11.28, 4.99, 21.92], [-12.58, 11.41, 21.94], [-9.27, 9.83, 22.39], [-7.76, 3.36, 22.33], [-10.17, 12.64, 22.48], [-6.81, 6.15, 22.41], [-8.49, 7.67, 22.81], [-8.49, 1.25, 22.83], [-12.84, 1.09, 23.38], [-10.84, 7.62, 23.42], [-9.51, 11.26, 23.29], [-7.48, 4.78, 23.23], [-11.19, 5.48, 24.22], [-12.65, 11.8, 24.2], [-8.03, 11.95, 23.94], [-8.96, 5.5, 23.84], [-13.24, 4.49, 24.79], [-10.53, 11.13, 24.76], [-10.67, 3.4, 24.8], [-12.79, 9.53, 25.0], [-7.45, 7.4, 24.99], [-8.82, 1.34, 25.22], [-12.88, 2.22, 25.27], [-10.72, 8.73, 25.36], [-7.05, 8.96, 25.64], [-9.79, 2.57, 26.07], [-10.26, 6.69, 25.91], [-13.33, 0.1, 25.84], [-8.68, 12.05, 26.13], [-8.36, 5.73, 26.07], [-5.72, 8.84, 26.82], [-11.28, 2.07, 26.89], [-8.61, 9.74, 25.72], [-8.37, 3.5, 26.69], [-1.11, 3.71, 37.5], [-3.83, 4.99, 37.79], [-3.83, 4.99, 34.77], [-1.11, 3.7, 34.68], [-1.06, 3.74, 31.7], [-3.82, 4.97, 31.67], [-3.82, 4.9, 28.55], [-0.82, 3.77, 28.7], [-10.63, 5.0, 37.5], [-13.35, 6.28, 37.79], [-13.35, 6.28, 34.77], [-10.63, 4.99, 34.68], [-10.63, 4.98, 31.77], [-13.34, 6.31, 31.75], [-13.23, 6.48, 28.72], [-10.62, 5.06, 28.83], [-6.55, 6.29, 37.5], [-9.27, 7.57, 37.79], [-9.27, 7.57, 34.77], [-6.55, 6.28, 34.68], [-6.53, 6.25, 31.73], [-9.26, 7.58, 31.9], [-9.29, 7.6, 29.14], [-6.65, 6.2, 28.73], [-13.35, 12.73, 37.5], [-2.46, 1.13, 37.79], [-2.47, 1.13, 34.77], [-13.35, 12.72, 34.68], [-13.41, 12.75, 31.82], [-2.5, 1.18, 31.85], [-2.48, 1.24, 28.96], [-13.4, 12.76, 28.95], [-9.27, 1.13, 37.5], [-11.99, 2.42, 37.79], [-11.99, 2.42, 34.77], [-9.27, 1.13, 34.68], [-9.22, 1.12, 31.79], [-11.96, 2.41, 31.83], [-11.8, 2.36, 28.85], [-9.11, 0.92, 28.85], [-5.19, 2.42, 37.5], [-7.91, 3.71, 37.79], [-7.91, 3.7, 34.77], [-5.19, 2.42, 34.68], [-5.21, 2.42, 31.71], [-7.92, 3.69, 31.81], [-8.03, 3.61, 28.85], [-5.29, 2.44, 28.68], [-11.99, 8.86, 37.5], [-1.1, 10.15, 37.79], [-1.11, 10.14, 34.77], [-11.99, 8.86, 34.68], [-12.01, 8.86, 31.78], [-1.12, 10.12, 31.88], [-1.1, 10.13, 28.99], [-11.85, 8.99, 28.75], [-7.91, 10.15, 37.5], [-10.63, 11.43, 37.79], [-10.63, 11.43, 34.77], [-7.91, 10.14, 34.68], [-7.86, 10.18, 31.79], [-10.64, 11.44, 31.96], [-10.74, 11.5, 29.24], [-8.04, 10.24, 28.86], [-3.83, 11.44, 37.5], [-6.55, 12.72, 37.79], [-6.55, 12.72, 34.77], [-3.83, 11.43, 34.68], [-3.85, 11.44, 31.74], [-6.52, 12.72, 31.73], [-6.31, 12.65, 28.42], [-3.76, 11.39, 28.79], [-2.47, 7.57, 37.5], [-5.19, 8.86, 37.79], [-5.19, 8.86, 34.77], [-2.47, 7.57, 34.68], [-2.48, 7.54, 31.75], [-5.2, 8.84, 31.79], [-5.35, 8.84, 28.78], [-2.57, 7.57, 28.83]], "largest_force_eV_per_A": 0.047}, "notes_on_the_results": {"warnings": ["The joined cell has rearranged, moving an atom of O in Y₂GeO₅ by 1.7 Å, and another search could end elsewhere."]}, "run_times": ["structure search with the learned potential PET-MAD and D3 (336 atoms): 1,213 s on 16 vCPUs (AMD EPYC).", "r²SCAN+rVV10 potentials and edges of a bulk crystal in our DFT code (32 atoms): 24 s on 16 vCPUs (Intel Xeon).", "HSE06 band edges of a bulk crystal in our DFT code (32 atoms): 8 s on 60 vCPUs (AMD EPYC).", "r²SCAN+rVV10 relaxation of a slab in our DFT code, 3 runs (80 to 336 atoms): 43 to 2,446 s each on 16 vCPUs (AMD EPYC).", "r²SCAN+rVV10 single point of a slab in our DFT code, 2 runs (256 to 336 atoms): 210 to 485 s each on 60 vCPUs (Intel Xeon).", "r²SCAN+rVV10 single point of a slab in our DFT code (80 atoms): 36 s on 16 vCPUs (AMD EPYC)."]}